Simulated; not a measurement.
{"formula": "YNiCuSn2", "space_group": "I-4m2", "property": "Bader charges", "method": {"name": "r²SCAN, with Bader's analysis of the density", "program": "our DFT code", "known_error": "In our tests on over 100 crystals, our DFT code's and VASP's mean charges of an element differed by 0.01 e in the median, and by about 0.3 e at most, in perchlorates, where our DFT code's match a calculation with all the electrons."}, "notes": ["A Bader charge is not an oxidation state: in a salt it's usually smaller, and in an alloy it also counts how the atoms share the space.", "Our own script averages the atoms' charges, and gives any maximum of the density on a bond between two like atoms of a non-metal or metalloid to those atoms.", "Electrons between the atoms, as in an electride, count as an atom's unless the density has a maximum there.", "The values leave out spin–orbit coupling."], "structure": {"cell": {"a": 4.305, "c": 10.767}, "sites": [["Y", "2a", 0, 0, 0], ["Ni", "2c", 0, 0.5, 0.25], ["Cu", "2d", 0, 0.5, 0.75], ["Sn", "4e", 0, 0, 0.3705]], "relaxed_in": "r²SCAN", "starting_structure": "a guess, made by putting other elements into a known structure and scaling its cell"}, "values": {"mean_charges_e": {"Y": 1.69, "Ni": -0.48, "Cu": -0.31, "Sn": -0.45}, "mean_basin_volumes_Å3": {"Y": 17.5, "Ni": 16.5, "Cu": 15.9, "Sn": 24.9}}, "ground_state": {"method": "r²SCAN", "program": "our DFT code", "energy_above_hull_meV_per_atom": 102, "magnetic_order": "none"}, "run_times": {"this_property": ["Our DFT code, r²SCAN single point with Bader charges (5 atoms, 864 k-points): 22 s on 4 vCPUs (AMD EPYC)."]}}